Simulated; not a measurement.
{"formula": "LaVGe", "space_group": "P4/nmm", "property": "Bader charges", "method": {"name": "r²SCAN, with Bader's analysis of the density", "program": "our DFT code", "known_error": "In our tests on over 100 crystals, our DFT code's and VASP's mean charges of an element differed by 0.01 e in the median, and by about 0.3 e at most, in perchlorates, where our DFT code's match a calculation with all the electrons."}, "notes": ["A Bader charge is not an oxidation state: in a salt it's usually smaller, and in an alloy it also counts how the atoms share the space.", "Our own script averages the atoms' charges, and gives any maximum of the density on a bond between two like atoms of a non-metal or metalloid to those atoms.", "Electrons between the atoms, as in an electride, count as an atom's unless the density has a maximum there.", "The remaining notes are on the crystal's structure and ground state.", "r²SCAN can give a metal moments that are too large, or that the real one lacks, and can choose the wrong order.", "r²SCAN's large moments on V made several metals' volumes over 5% too large in our tests."], "caution": "The crystal's structure or ground state is in some doubt; see the notes after the results.", "structure": {"origin_choice": 2, "cell": {"a": 4.048, "c": 8.278}, "sites": [["La", "2c", 0.25, 0.25, 0.3476], ["V", "2a", 0.75, 0.25, 0], ["Ge", "2c", 0.25, 0.25, 0.7968]], "relaxed_in": "r²SCAN", "starting_structure": "a guess, made by putting other elements into a structure that a learned potential had relaxed, and scaling its cell"}, "values": {"mean_charges_e": {"La": 1.1, "V": 0.65, "Ge": -1.74}, "mean_basin_volumes_Å3": {"La": 26.4, "V": 14.2, "Ge": 27.1}}, "ground_state": {"method": "r²SCAN", "program": "our DFT code", "energy_above_hull_meV_per_atom": 141, "magnetic_order": "antiferromagnetic"}, "notes_on_the_results": {"notes": ["The remaining notes are on the crystal's structure and ground state.", "In its magnetic order, a distortion strains the crystal by up to 1.0%, which is averaged out in the structure that is given."]}, "run_times": {"this_property": ["Our DFT code, r²SCAN single point with Bader charges (12 atoms, 324 k-points, spin-polarised): 71 s on 16 vCPUs (AMD EPYC)."]}}